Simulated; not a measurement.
{"series": "added HX (5.0 per nm², or 2/3 for each (1×1) cell of the unreconstructed face), on a rearranged form of hydroxylated hexagonal La₂O₃(0001), with OH", "what_changes": "the halogen X", "about": "These values are gathered from the members' own records, and the series may have further members that aren't given here. A pair of members is compared in the methods that have both. The methods disagree on it if two put it in opposite orders, each by more than any stated margin, and it's otherwise too close to tell if one is within that margin. Signs are counted likewise. A percentage is null where the mean size is within the margin. Agreement between methods doesn't show that they're right.", "quantities": [{"quantity": "the mean energy of HX(g) → HX(surface, split or whole), in eV", "methods_and_checks": ["r²SCAN+rVV10, on the lowest structures that a search on learned potentials and DFT's relaxations found. A mean or a change counts from the starting surface. RPBE, rev-vdW-DF2 and HSE06 are single points on the r²SCAN+rVV10 structures and lattice, and of those only rev-vdW-DF2 has dispersion. The cell keeps the untreated lattice, so a modified layer can be strained. Energies have no zero-point, thermal or spin–orbit terms, and none is a barrier. These values haven't been checked against measurements. The starting surface is a rearranged form, which a search with nothing added found below the surface as it was first made."], "members": [{"member": "F", "note": "Back bonds broken in the cell: 9 (1 of them to the starting surface's bridging OH, NHₓ or F). Added atoms that lie beneath a neighbour, other than H on N, O or a halogen: 3. Still whole: 0 of the 6 HF. New bonds among the surface's own atoms: 12 La–O.", "r²SCAN+rVV10": -2.17, "RPBE": -1.44, "rev-vdW-DF2": -1.93, "HSE06": -1.82}, {"member": "Cl", "note": "Back bonds broken in the cell: 20 (2 of them to the starting surface's bridging OH, NHₓ or F). Added atoms that lie beneath a neighbour, other than H on N, O or a halogen: 1. Atoms other than H, N, O, S and halogens that lie over 1.2 Å from the starting places that they best match: 9 La (up to 3.2 Å; 5 lifted by over 1.5 Å, and at most 2.1). With so many moved, another matching of the atoms could give far fewer broken and new bonds. Still whole: 0 of the 6 HCl. New bonds among the surface's own atoms: 9 La–O. New bonds to the starting surface's terminal groups aren't counted, though those can take part.", "r²SCAN+rVV10": -2.22, "RPBE": -1.71, "rev-vdW-DF2": -2.01, "HSE06": -2.07}], "agreement": {"margin": 0.03, "all methods": {"on_each_member's_sign": {"agree": 2, "disagree": 0}, "on_each_pair's_order": {"agree": 1, "disagree": 0}}, "RPBE against r²SCAN+rVV10": {"on_each_member's_sign": {"agree": 2, "disagree": 0}, "on_each_pair's_order": {"agree": 1, "disagree": 0}, "mean_difference": 0.62, "mean_absolute_difference_as_percent_of_the_mean_size": 28.2, "mean_absolute_difference_in_changes_between_members_as_percent_of_their_mean_size": 440.0}, "rev-vdW-DF2 against r²SCAN+rVV10": {"on_each_member's_sign": {"agree": 2, "disagree": 0}, "on_each_pair's_order": {"agree": 1, "disagree": 0}, "mean_difference": 0.225, "mean_absolute_difference_as_percent_of_the_mean_size": 10.3, "mean_absolute_difference_in_changes_between_members_as_percent_of_their_mean_size": 60.0}, "HSE06 against r²SCAN+rVV10": {"on_each_member's_sign": {"agree": 2, "disagree": 0}, "on_each_pair's_order": {"agree": 1, "disagree": 0}, "mean_difference": 0.25, "mean_absolute_difference_as_percent_of_the_mean_size": 11.4, "mean_absolute_difference_in_changes_between_members_as_percent_of_their_mean_size": 400.0}}}, {"quantity": "the rise of the vacuum level over the slab's inside, in eV", "methods_and_checks": ["r²SCAN+rVV10, on the lowest structures that a search on learned potentials and DFT's relaxations found. A mean or a change counts from the starting surface. RPBE, rev-vdW-DF2 and HSE06 are single points on the r²SCAN+rVV10 structures and lattice, and of those only rev-vdW-DF2 has dispersion. The cell keeps the untreated lattice, so a modified layer can be strained. Energies have no zero-point, thermal or spin–orbit terms, and none is a barrier. These values haven't been checked against measurements. The starting surface is a rearranged form, which a search with nothing added found below the surface as it was first made. A rebuilt layer's shift of levels depends on the structure that its search ended in, which all the methods share. In 76 such layers a second search moved it by a mean 22% (0.24 eV) in r²SCAN+rVV10, and by up to 2 eV, with a change of sign. It moved 78 plain overlayers' shifts by a mean 4%, and seven of those by 0.05 to 0.5 eV."], "members": [{"member": "F", "r²SCAN+rVV10": 0.86, "RPBE": 0.85, "rev-vdW-DF2": 0.83, "HSE06": 0.89}, {"member": "Cl", "r²SCAN+rVV10": 0.92, "RPBE": 0.95, "rev-vdW-DF2": 0.93, "HSE06": 0.87}], "agreement": {"margin": 0.03, "all methods": {"on_each_member's_sign": {"agree": 2, "disagree": 0}, "on_each_pair's_order": {"agree": 0, "disagree": 0, "too_close_to_tell": 1}}, "RPBE against r²SCAN+rVV10": {"on_each_member's_sign": {"agree": 2, "disagree": 0}, "on_each_pair's_order": {"agree": 1, "disagree": 0}, "mean_difference": 0.01, "mean_absolute_difference_as_percent_of_the_mean_size": 2.2, "mean_absolute_difference_in_changes_between_members_as_percent_of_their_mean_size": 66.7}, "rev-vdW-DF2 against r²SCAN+rVV10": {"on_each_member's_sign": {"agree": 2, "disagree": 0}, "on_each_pair's_order": {"agree": 1, "disagree": 0}, "mean_difference": -0.01, "mean_absolute_difference_as_percent_of_the_mean_size": 2.2, "mean_absolute_difference_in_changes_between_members_as_percent_of_their_mean_size": 66.7}, "HSE06 against r²SCAN+rVV10": {"on_each_member's_sign": {"agree": 2, "disagree": 0}, "on_each_pair's_order": {"agree": 0, "disagree": 0, "too_close_to_tell": 1}, "mean_difference": -0.01, "mean_absolute_difference_as_percent_of_the_mean_size": 4.5, "mean_absolute_difference_in_changes_between_members_as_percent_of_their_mean_size": 133.3}}}, {"quantity": "the energy to take off LaX₃(g), in eV", "methods_and_checks": ["r²SCAN+rVV10. Each value is one local removal from the lowest structure that a search found, with ligands from within 5 Å. What stays behind was only relaxed, so a value is an upper bound, and can jump by several eV between members with the atom that was within reach and how well its hole heals. All the methods share those structures, so their agreement doesn't make such a jump a trend in etching. None has been checked against a measurement. RPBE, rev-vdW-DF2 and HSE06 are single points on the r²SCAN+rVV10 structures and lattice, and of those only rev-vdW-DF2 has dispersion. The cell keeps the untreated lattice, so a modified layer can be strained. Energies have no zero-point, thermal or spin–orbit terms, and none is a barrier."], "members": [{"member": "F", "note": "Bonds cut: 3 La–O and 3 La–F. It had 3 of its 3 ligands already.", "r²SCAN+rVV10": 5.49, "RPBE": 2.61, "rev-vdW-DF2": 4.77, "HSE06": 4.06}, {"member": "Cl", "note": "Bonds cut: 5 La–O and 6 La–Cl. It had 3 of its 3 ligands already. With the rest in its lowest known form it would be 6.15 eV in r²SCAN+rVV10.", "r²SCAN+rVV10": 6.7, "RPBE": 3.52, "rev-vdW-DF2": 6.0, "HSE06": 5.12}], "agreement": {"margin": 0.03, "all methods": {"on_each_member's_sign": {"agree": 2, "disagree": 0}, "on_each_pair's_order": {"agree": 1, "disagree": 0}}, "RPBE against r²SCAN+rVV10": {"on_each_member's_sign": {"agree": 2, "disagree": 0}, "on_each_pair's_order": {"agree": 1, "disagree": 0}, "mean_difference": -3.03, "mean_absolute_difference_as_percent_of_the_mean_size": 49.7, "mean_absolute_difference_in_changes_between_members_as_percent_of_their_mean_size": 24.8}, "rev-vdW-DF2 against r²SCAN+rVV10": {"on_each_member's_sign": {"agree": 2, "disagree": 0}, "on_each_pair's_order": {"agree": 1, "disagree": 0}, "mean_difference": -0.71, "mean_absolute_difference_as_percent_of_the_mean_size": 11.6, "mean_absolute_difference_in_changes_between_members_as_percent_of_their_mean_size": 1.7}, "HSE06 against r²SCAN+rVV10": {"on_each_member's_sign": {"agree": 2, "disagree": 0}, "on_each_pair's_order": {"agree": 1, "disagree": 0}, "mean_difference": -1.51, "mean_absolute_difference_as_percent_of_the_mean_size": 24.7, "mean_absolute_difference_in_changes_between_members_as_percent_of_their_mean_size": 12.4}}}, {"quantity": "the energy to take off H₂O(g), in eV", "methods_and_checks": ["r²SCAN+rVV10. Each value is one local removal from the lowest structure that a search found, with ligands from within 5 Å. What stays behind was only relaxed, so a value is an upper bound, and can jump by several eV between members with the atom that was within reach and how well its hole heals. All the methods share those structures, so their agreement doesn't make such a jump a trend in etching. None has been checked against a measurement. RPBE, rev-vdW-DF2 and HSE06 are single points on the r²SCAN+rVV10 structures and lattice, and of those only rev-vdW-DF2 has dispersion. The cell keeps the untreated lattice, so a modified layer can be strained. Energies have no zero-point, thermal or spin–orbit terms, and none is a barrier."], "members": [{"member": "F", "note": "Bonds cut: 2 La–O and 1 O–H. It had 1 of its 2 ligands, and took 1 from other atoms. With the rest in its lowest known form it would be 1.56 eV in r²SCAN+rVV10.", "r²SCAN+rVV10": 1.8, "RPBE": 0.86, "rev-vdW-DF2": 1.59, "HSE06": 1.39}, {"member": "Cl", "note": "Bonds cut: 2 La–O and 1 O–H. It had 1 of its 2 ligands, and took 1 from other atoms. With the rest in its lowest known form it would be 1.72 eV in r²SCAN+rVV10.", "r²SCAN+rVV10": 1.88, "RPBE": 1.03, "rev-vdW-DF2": 1.69, "HSE06": 1.53}], "agreement": {"margin": 0.03, "all methods": {"on_each_member's_sign": {"agree": 2, "disagree": 0}, "on_each_pair's_order": {"agree": 1, "disagree": 0}}, "RPBE against r²SCAN+rVV10": {"on_each_member's_sign": {"agree": 2, "disagree": 0}, "on_each_pair's_order": {"agree": 1, "disagree": 0}, "mean_difference": -0.895, "mean_absolute_difference_as_percent_of_the_mean_size": 48.6, "mean_absolute_difference_in_changes_between_members_as_percent_of_their_mean_size": 112.5}, "rev-vdW-DF2 against r²SCAN+rVV10": {"on_each_member's_sign": {"agree": 2, "disagree": 0}, "on_each_pair's_order": {"agree": 1, "disagree": 0}, "mean_difference": -0.2, "mean_absolute_difference_as_percent_of_the_mean_size": 10.9, "mean_absolute_difference_in_changes_between_members_as_percent_of_their_mean_size": 25.0}, "HSE06 against r²SCAN+rVV10": {"on_each_member's_sign": {"agree": 2, "disagree": 0}, "on_each_pair's_order": {"agree": 1, "disagree": 0}, "mean_difference": -0.38, "mean_absolute_difference_as_percent_of_the_mean_size": 20.7, "mean_absolute_difference_in_changes_between_members_as_percent_of_their_mean_size": 75.0}}}]}